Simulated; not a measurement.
{"material": "F-43m GaN(110) on Fdd2 Ba₃P₄(100)", "family": "junctions of semiconductors and insulators", "design": {"substrate": "Ba3P4", "film": "GaN F-43m", "fit": 1}, "method": "One abrupt interface between two stoichiometric slabs in vacuum, at 0 K, with the film strained to the substrate. Indices are on the axes of each space group's standard setting. Each crystal was relaxed beforehand in r²SCAN+rVV10 in VASP. The learned potential PET-MAD ranked its faces and endings, and with D3 chose the arrangement, and but for magnetic metals and some other magnets set the film's thinning and inner displacements and each slab's far face, which DFT holds as they are. r²SCAN+rVV10 in our DFT code (PAW, 480 eV, dipole correction) relaxed up to 6 Å on each side of the interface, and the same atoms of each slab alone, for up to three pairs of endings. The values are those of the pair with the highest work of separation less the cost of its two cuts, which is the potential's less what the bare slabs gain in DFT. Band edges are those of the unstrained bulk crystals in HSE06, plus any spin–orbit shift from r²SCAN in VASP, lined up by the atoms' potentials in each slab's middle, and followed to the interface along any field there.", "check_against_measurements": {"summary": "The valence offsets were compared with published measurements on 103 pairs, whatever face was measured, and the conduction offsets on 40, many of them derived from measured gaps. They were 0.91 and 0.93 eV off (root mean square). Half of the valence offsets were within 0.38 eV, but 19 missed by over 1 eV, and the worst by 3.9 eV. Sorted afterwards, those with a face that is said to be made neutral by a partly filled plane, or with a warning of a field, did no better than predicting no change, and those with a gap of over 6 eV were about 1.2 eV off. The work and the dipole are unchecked. About a fifth of the library was added after this comparison: most of its magnets, ordered alloys and semimetals, every crystal of over 24 atoms, and those with Pr, Nd or a noble gas.", "properties": {"valence offset": {"bar": "missed, with a mean error in a change of 0.92 eV, against a bar of 0.35 and 1.76 for predicting no change", "least_change_taken_as_resolved": "0.95 eV"}, "conduction offset": {"bar": "missed, with a mean error in a change of 0.70 eV, against a bar of 0.35 and 1.42 for predicting no change", "least_change_taken_as_resolved": "0.95 eV"}}}, "known_limit": "Our DFT code often warns that a k-mesh, which is shifted off Γ, lacks the crystal's symmetry. For 107 bulk crystals with that warning, the HSE06 gaps were within 0.1 eV of VASP's. Its effect on the slabs is untested.", "warnings": ["Nothing tests how far the two crystals would react in time, or whether this interface could be grown. Other faces, endings or oxygen contents can give very different values."], "caution": "Some of these results are doubtful; see the notes after them.", "substrate": {"formula": "Ba3P4", "space_group": "Fdd2", "lattice_lengths_A": [14.824, 18.217, 6.184], "face": "(100)", "cells_in_the_ending": 1, "outer_planes_before_relaxing": "P, P at 1.1 Å, Ba₃ at 2.3 Å (the cut goes through a plane of P₂, and leaves it partly filled, with P)", "on_the_relaxed_bare_face": "each element's outermost atom lies at a depth of 0.0 Å for P and 0.8 Å for Ba", "hse06_gap_eV": 1.07, "r2scan_rvv10_gap_without_spin_orbit_coupling_eV": 0.64, "spin_orbit_coupling_included": true, "bare_ionisation_energy_eV": 4.16, "bare_electron_affinity_eV": 3.09}, "film": {"formula": "GaN", "space_group": "F-43m", "lattice_lengths_A": [4.497, 4.497, 4.497], "face": "(110)", "cells_in_the_ending": 1, "outer_planes_before_relaxing": "GaN, GaN at 1.6 Å", "on_the_relaxed_bare_face": "each element's outermost atom lies at a depth of 0.0 Å for N and 0.2 Å for Ga", "note": "The lattice lengths are the unstrained crystal's, and the bare levels the strained film's.", "hse06_gap_eV": 3.0, "r2scan_rvv10_gap_without_spin_orbit_coupling_eV": 2.14, "spin_orbit_coupling_included": true, "bare_ionisation_energy_eV": 6.69, "bare_electron_affinity_eV": 3.69}, "fit": "4 cells of GaN(110) on 1 of Ba₃P₄(100), with [1-10] along [001], in 56.3 Å² and 138 atoms; the film is strained by +1.3% and −2.8% in the plane and +0.0% along its normal", "values": {"valence_offset_eV": -1.62, "conduction_offset_eV": 0.32, "work_of_separation_J_per_m2": 1.25, "shortest_distance_across_A": 1.81, "interface_dipole_eV": 0.92, "alignment": "straddling (type I), with the lower conduction edge in Ba₃P₄ and the higher valence edge in Ba₃P₄"}, "standard_errors": {}, "definitions": {"valence_offset_eV": "The film's valence edge less the substrate's.", "conduction_offset_eV": "The film's conduction edge less the substrate's.", "work_of_separation_J_per_m2": "The energy to part the interface into two relaxed slabs, with the film still strained.", "shortest_distance_across_A": "The shortest distance between an atom of the substrate and one of the film.", "interface_dipole_eV": "How far joining raises the film's levels against the substrate's, from where a common vacuum level puts them."}, "search": ["the learned potential PET-MAD, with D3's dispersion, relaxed 32 placings, and has a work of separation of 1.29 J/m² for this one", "Ba₃P₄ ends, before relaxing and in one cell of its face, in P, P at 1.1 Å, Ba₃ at 2.3 Å (the cut goes through a plane of P₂, and leaves it partly filled, with P)", "GaN ends, before relaxing and in one cell of its face, in GaN, GaN at 1.6 Å"], "other_endings": [], "bonding": "shortest distance across 1.81 Å (N–P, the film's atom first); contacts within 1.17 times their covalent radii and 0.7 Å of both atoms' shortest: N–P 1.8 per nm² at 1.81 Å, Ga–P 3.6 per nm² at 2.56–2.57 Å, N–Ba 3.6 per nm² at 2.73–2.89 Å, Ga–Ba 1.8 per nm² at 3.35 Å", "structure": {"cell_A": [[6.184, 0.0, 0.0], [3.092, 9.109, 0.0], [0.0, 0.0, 56.0]], "symbols": "P P Ba Ba Ba P P P P Ba Ba Ba P P P P Ba Ba Ba P P P P Ba Ba Ba P P P P Ba Ba Ba P P P P Ba Ba Ba P P Ga N Ga N Ga N Ga N Ga N Ga N Ga N Ga N Ga N Ga N Ga N Ga N Ga N Ga N Ga N Ga N Ga N Ga N Ga N Ga N Ga N Ga N Ga N Ga N Ga N Ga N Ga N Ga N Ga N Ga N Ga N Ga N Ga N Ga N Ga N Ga N Ga N Ga N Ga N Ga N Ga N Ga N Ga N Ga N Ga N Ga N Ga N Ga N", "substrate_atoms": 42, "positions_from_the_learned_potential_A": [[4.9, 2.94, 7.44], [5.08, 4.74, 8.57], [5.09, 7.51, 9.67], [2.02, 3.93, 8.76], [4.99, 1.71, 10.12], [4.45, 4.7, 10.85], [1.82, 1.35, 10.98], [2.81, 6.13, 11.35], [3.12, 0.0, 12.18], [6.24, 5.98, 13.19], [0.0, 0.0, 13.29], [3.15, 3.08, 13.36], [6.15, 9.05, 14.44], [6.31, 3.16, 14.72], [4.77, 7.72, 15.56], [7.69, 4.5, 15.84], [7.78, 7.63, 16.92], [4.64, 4.55, 16.99], [1.6, 1.48, 17.07], [7.69, 4.61, 18.15], [4.77, 1.39, 18.43], [6.31, 5.95, 19.26], [6.15, 0.06, 19.55], [3.15, 6.03, 20.62], [3.1, 0.0, 20.7], [6.24, 3.08, 20.78], [9.24, 9.05, 21.85], [3.22, 3.16, 22.13], [7.86, 7.72, 22.97], [4.6, 4.5, 23.25], [4.69, 7.61, 24.34], [7.72, 4.56, 24.43], [4.66, 1.5, 24.46], [4.64, 4.57, 25.56], [1.5, 1.5, 25.89], [3.26, 5.84, 26.66], [2.97, 0.18, 26.85], [5.94, 6.02, 28.62], [9.11, 8.78, 27.97], [3.01, 3.02, 28.41], [5.94, 9.06, 29.06], [2.85, 6.17, 29.9], [2.85, 1.71, 48.32], [1.3, 0.77, 48.56], [4.39, 4.19, 47.0], [2.84, 3.06, 46.95], [2.84, 1.92, 45.34], [4.39, 0.76, 45.37], [4.39, 4.2, 43.78], [2.84, 3.05, 43.78], [2.84, 1.93, 42.19], [4.39, 0.77, 42.19], [7.48, 4.2, 40.6], [2.84, 3.05, 40.6], [2.84, 1.93, 39.01], [1.3, 0.77, 39.01], [4.39, 4.2, 37.42], [2.84, 3.05, 37.42], [2.84, 1.92, 35.85], [4.39, 0.78, 35.83], [4.39, 4.14, 34.3], [2.84, 2.98, 34.23], [2.85, 1.93, 32.57], [4.42, 0.77, 32.55], [4.32, 4.29, 31.21], [2.85, 3.09, 31.08], [5.94, 1.71, 48.32], [4.39, 0.77, 48.56], [7.48, 4.19, 47.0], [5.94, 3.06, 46.95], [5.94, 1.92, 45.34], [1.3, 0.76, 45.37], [7.48, 4.2, 43.78], [5.93, 3.05, 43.78], [5.94, 1.93, 42.19], [1.3, 0.77, 42.19], [4.39, 4.2, 40.6], [5.93, 3.05, 40.6], [5.94, 1.93, 39.01], [4.39, 0.77, 39.01], [7.48, 4.2, 37.42], [5.93, 3.05, 37.42], [5.94, 1.93, 35.82], [1.29, 0.78, 35.83], [7.49, 4.14, 34.3], [5.94, 3.0, 34.18], [5.94, 2.0, 32.45], [1.27, 0.76, 32.54], [7.56, 4.27, 31.19], [5.93, 3.32, 30.88], [2.85, 6.27, 48.32], [7.48, 5.32, 48.56], [4.39, 8.75, 47.0], [2.84, 7.61, 46.95], [2.84, 6.47, 45.34], [4.39, 5.32, 45.37], [4.39, 8.76, 43.78], [2.84, 7.6, 43.78], [2.84, 6.48, 42.19], [4.39, 5.32, 42.19], [7.48, 8.76, 40.6], [2.84, 7.6, 40.6], [2.84, 6.48, 39.01], [7.48, 5.32, 39.01], [4.39, 8.76, 37.42], [2.84, 7.6, 37.42], [2.84, 6.48, 35.86], [4.39, 5.32, 35.84], [4.39, 8.81, 34.24], [2.84, 7.66, 34.29], [2.84, 6.46, 32.82], [4.37, 5.34, 32.8], [4.5, 8.57, 31.14], [2.84, 7.52, 31.07], [5.94, 6.27, 48.32], [4.39, 5.32, 48.56], [7.48, 8.75, 47.0], [5.94, 7.61, 46.95], [5.94, 6.47, 45.34], [7.48, 5.32, 45.37], [7.48, 8.76, 43.78], [5.93, 7.6, 43.78], [5.94, 6.48, 42.19], [7.48, 5.32, 42.19], [4.39, 8.76, 40.6], [5.93, 7.6, 40.6], [5.94, 6.48, 39.01], [4.39, 5.32, 39.01], [7.48, 8.76, 37.42], [5.93, 7.6, 37.42], [5.94, 6.49, 35.85], [7.48, 5.32, 35.84], [7.48, 8.81, 34.24], [5.94, 7.65, 34.29], [5.94, 6.42, 32.8], [7.5, 5.33, 32.78], [7.38, 8.58, 31.14], [5.94, 7.37, 31.18]], "relaxed_positions_A": [[4.9, 2.94, 7.44], [5.08, 4.74, 8.57], [5.09, 7.51, 9.67], [2.02, 3.93, 8.76], [4.99, 1.71, 10.12], [4.45, 4.7, 10.85], [1.82, 1.35, 10.98], [2.81, 6.13, 11.35], [3.12, 0.0, 12.18], [6.24, 5.98, 13.19], [0.0, 0.0, 13.29], [3.15, 3.08, 13.36], [6.15, 9.05, 14.44], [6.31, 3.16, 14.72], [4.77, 7.72, 15.56], [7.69, 4.5, 15.84], [7.78, 7.63, 16.92], [4.64, 4.55, 16.99], [1.6, 1.48, 17.07], [7.69, 4.61, 18.15], [4.77, 1.39, 18.43], [6.31, 5.95, 19.26], [6.15, 0.06, 19.55], [3.15, 6.03, 20.62], [3.1, 0.0, 20.7], [6.24, 3.08, 20.78], [9.24, 9.05, 21.85], [3.22, 3.16, 22.13], [7.86, 7.72, 22.97], [4.6, 4.5, 23.25], [4.67, 7.6, 24.34], [7.73, 4.59, 24.43], [4.62, 1.5, 24.46], [4.64, 4.58, 25.57], [1.53, 1.49, 25.91], [3.24, 5.85, 26.7], [2.92, 0.09, 26.89], [5.94, 6.15, 28.57], [9.13, 8.79, 27.95], [3.07, 3.08, 28.36], [5.96, 9.23, 29.11], [2.85, 6.15, 29.88], [2.86, 1.7, 48.33], [1.31, 0.76, 48.58], [4.4, 4.18, 47.01], [2.85, 3.05, 46.97], [2.85, 1.91, 45.36], [4.4, 0.75, 45.39], [4.4, 4.19, 43.79], [2.85, 3.04, 43.79], [2.85, 1.92, 42.21], [4.4, 0.76, 42.2], [7.49, 4.19, 40.62], [2.85, 3.04, 40.62], [2.85, 1.92, 39.03], [1.31, 0.76, 39.03], [4.4, 4.19, 37.44], [2.85, 3.04, 37.44], [2.85, 1.91, 35.85], [4.4, 0.77, 35.85], [4.39, 4.13, 34.3], [2.85, 2.97, 34.25], [2.85, 1.91, 32.55], [4.43, 0.76, 32.56], [4.32, 4.29, 31.21], [2.86, 3.09, 31.08], [5.95, 1.7, 48.33], [4.4, 0.76, 48.58], [7.49, 4.18, 47.01], [5.95, 3.05, 46.97], [5.95, 1.91, 45.36], [1.31, 0.75, 45.39], [7.49, 4.19, 43.79], [5.94, 3.04, 43.79], [5.95, 1.92, 42.21], [1.31, 0.76, 42.2], [4.4, 4.19, 40.62], [5.94, 3.04, 40.62], [5.95, 1.92, 39.03], [4.4, 0.76, 39.03], [7.49, 4.19, 37.44], [5.94, 3.04, 37.44], [5.95, 1.92, 35.83], [1.3, 0.77, 35.85], [7.5, 4.13, 34.3], [5.95, 2.99, 34.2], [5.95, 2.0, 32.45], [1.28, 0.75, 32.55], [7.57, 4.28, 31.18], [5.94, 3.32, 30.93], [2.86, 6.26, 48.33], [7.49, 5.32, 48.58], [4.4, 8.74, 47.01], [2.85, 7.6, 46.97], [2.85, 6.46, 45.36], [4.4, 5.31, 45.39], [4.4, 8.75, 43.79], [2.85, 7.59, 43.79], [2.85, 6.47, 42.21], [4.4, 5.32, 42.2], [7.49, 8.75, 40.62], [2.85, 7.59, 40.62], [2.85, 6.47, 39.03], [7.49, 5.32, 39.03], [4.4, 8.75, 37.44], [2.85, 7.59, 37.44], [2.85, 6.47, 35.86], [4.4, 5.31, 35.86], [4.4, 8.8, 34.24], [2.85, 7.65, 34.31], [2.85, 6.47, 32.82], [4.38, 5.34, 32.82], [4.51, 8.54, 31.11], [2.85, 7.49, 31.08], [5.95, 6.26, 48.33], [4.4, 5.32, 48.58], [7.49, 8.74, 47.01], [5.95, 7.6, 46.97], [5.95, 6.46, 45.36], [7.49, 5.31, 45.39], [7.49, 8.75, 43.79], [5.94, 7.59, 43.79], [5.95, 6.47, 42.21], [7.49, 5.32, 42.2], [4.4, 8.75, 40.62], [5.94, 7.59, 40.62], [5.95, 6.47, 39.03], [4.4, 5.32, 39.03], [7.49, 8.75, 37.44], [5.94, 7.59, 37.44], [5.94, 6.48, 35.86], [7.49, 5.31, 35.86], [7.49, 8.8, 34.25], [5.95, 7.65, 34.31], [5.95, 6.41, 32.82], [7.52, 5.33, 32.81], [7.38, 8.56, 31.14], [5.95, 7.35, 31.2]], "largest_force_eV_per_A": 0.041}, "notes_on_the_results": {"warnings": ["Alone, the slab of Ba₃P₄ has states deep in its gap, as a face that isn't fully reconstructed does. Its bare levels, the dipole and the work may therefore be far from a real surface's, and so may the line-up where the crystals hardly bond.", "The joined cell has rearranged, moving an atom of P in Ba₃P₄ by 2.5 Å, and another search could end elsewhere.", "The crystals have begun to react or mix, and the values include that. These atoms have lost at least half of their shortest bonds to their own crystal, and are bonded to the other: 1 P of Ba₃P₄ (from P to N).", "Alone, the slab of Ba₃P₄ has rearranged, moving an atom of P by 2.9 Å. Its bare levels are that slab's, and the work is measured against it."]}, "run_times": ["structure search with the learned potential PET-MAD and D3 (138 atoms): 367 s on 16 vCPUs (AMD EPYC).", "r²SCAN+rVV10 potentials and edges of a bulk crystal in our DFT code, 2 runs (2 to 14 atoms): 6 to 18 s each on 16 vCPUs (AMD EPYC, Intel Xeon).", "HSE06 band edges of a bulk crystal in our DFT code, 2 runs (2 to 14 atoms): 4 to 19 s each on 16 vCPUs (AMD EPYC).", "r²SCAN+rVV10 relaxation of a slab in our DFT code, 3 runs (42 to 138 atoms): 36 to 319 s each on 16 vCPUs (AMD EPYC).", "r²SCAN+rVV10 single point of a slab in our DFT code, 3 runs (42 to 138 atoms): 13 to 246 s each on 16 vCPUs (AMD EPYC, Intel Xeon)."]}